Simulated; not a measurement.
{"series": "Single impacts of H on a monolayer of WS₂, along the normal, aimed at point 1 of an evenly scattered sequence", "what_changes": "the impact's energy", "about": "These values are gathered from the members' own records, and the series may have further members that aren't given here. A pair of members is compared in the methods that have both. The methods disagree on it if two put it in opposite orders, each by more than any stated margin, and it's otherwise too close to tell if one is within that margin. Signs are counted likewise. A percentage is null where the mean size is within the margin. Agreement between methods doesn't show that they're right.", "quantities": [{"quantity": "the share of its energy that the projectile takes away, in %", "methods_and_checks": ["Each value is from one trajectory of a neutral atom into a slab at rest, by Born–Oppenheimer dynamics in VASP in the functional that is named. It hasn't been checked against measurements. The periodic cells are small, which can change what leaves and the damage. Such cells were tested against much larger ones with Ar, on a learned potential. Where either cell lost an atom off its top, both lost as many in about 70%. The counts of broken bonds differed by 28% of their mean. Bonds are judged by distance."], "members": [{"member": "5 eV", "note": "In r²SCAN: The H is reflected, and keeps 4.68 eV (93.6% of its energy). Nothing else leaves within 96 fs. No bond is left broken or new.", "r²SCAN": 93.6}, {"member": "25 eV", "note": "In r²SCAN: The H is reflected, and keeps 14.15 eV (56.6% of its energy). Nothing else leaves within 600 fs. No bond is left broken or new. Its own record lists a doubt.", "r²SCAN": 56.6}]}, {"quantity": "the projectile's greatest depth beneath the host's highest atom, in Å", "methods_and_checks": ["Each value is from one trajectory of a neutral atom into a slab at rest, by Born–Oppenheimer dynamics in VASP in the functional that is named. It hasn't been checked against measurements."], "members": [{"member": "5 eV", "r²SCAN": -0.77}, {"member": "25 eV", "note": "Its own record lists a doubt.", "r²SCAN": 0.45}]}, {"quantity": "the greatest kinetic energy of any of the slab's atoms, in eV", "methods_and_checks": ["Each value is from one trajectory of a neutral atom into a slab at rest, by Born–Oppenheimer dynamics in VASP in the functional that is named. It hasn't been checked against measurements."], "members": [{"member": "5 eV", "r²SCAN": 0.31}, {"member": "25 eV", "note": "Its own record lists a doubt.", "r²SCAN": 4.22}]}, {"quantity": "the potential energy at the step with the greatest force on the projectile, in eV", "methods_and_checks": ["Single points in VASP on structures from one r²SCAN trajectory for each member, counted from the slab at rest and the projectile far away. All the methods share those structures, and what an impact leaves is partly chance, so their agreement doesn't make a jump between members a trend. No such energy has been checked against a measurement."], "members": [{"member": "5 eV", "r²SCAN": 3.53, "r²SCAN+rVV10": 3.5, "PBEsol": 3.48, "RPBE": 3.75}, {"member": "25 eV", "note": "Its own record lists a doubt.", "r²SCAN": 23.14, "r²SCAN+rVV10": 23.13, "PBEsol": 23.17, "RPBE": 23.49}], "agreement": {"margin": 0.2, "all methods": {"on_each_member's_sign": {"agree": 2, "disagree": 0}, "on_each_pair's_order": {"agree": 1, "disagree": 0}}, "r²SCAN+rVV10 against r²SCAN": {"on_each_member's_sign": {"agree": 2, "disagree": 0}, "on_each_pair's_order": {"agree": 1, "disagree": 0}, "mean_difference": -0.02, "mean_absolute_difference_as_percent_of_the_mean_size": 0.1, "mean_absolute_difference_in_changes_between_members_as_percent_of_their_mean_size": 0.1}, "PBEsol against r²SCAN": {"on_each_member's_sign": {"agree": 2, "disagree": 0}, "on_each_pair's_order": {"agree": 1, "disagree": 0}, "mean_difference": -0.01, "mean_absolute_difference_as_percent_of_the_mean_size": 0.3, "mean_absolute_difference_in_changes_between_members_as_percent_of_their_mean_size": 0.4}, "RPBE against r²SCAN": {"on_each_member's_sign": {"agree": 2, "disagree": 0}, "on_each_pair's_order": {"agree": 1, "disagree": 0}, "mean_difference": 0.285, "mean_absolute_difference_as_percent_of_the_mean_size": 2.1, "mean_absolute_difference_in_changes_between_members_as_percent_of_their_mean_size": 0.7}}}]}